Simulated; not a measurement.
{"material": "Fd-3m YNi₂(111) on Fddd Ag₂SeO₄(001)", "family": "metals on semiconductors and insulators", "design": {"substrate": "Ag2SeO4", "film": "YNi2", "fit": 1}, "method": "One abrupt interface between two stoichiometric slabs in vacuum, at 0 K, with the film strained to the substrate. Indices are on the axes of each space group's standard setting. Each crystal was relaxed beforehand in r²SCAN+rVV10 in VASP. The learned potential PET-MAD ranked its faces and endings, and with D3 chose the arrangement, and but for magnetic metals and some other magnets set the film's thinning and inner displacements and each slab's far face, which DFT holds as they are. r²SCAN+rVV10 in our DFT code (PAW, 480 eV, dipole correction) relaxed up to 6 Å on each side of the interface, and the same atoms of each slab alone, for up to three pairs of endings. The values are those of the pair with the highest work of separation less the cost of its two cuts, which is the potential's less what the bare slabs gain in DFT. Band edges are those of the unstrained bulk crystals in HSE06, plus any spin–orbit shift from r²SCAN in VASP, lined up by the atoms' potentials in each slab's middle, and followed to the interface along any field there.", "check_against_measurements": {"summary": "The barriers were compared with published measurements on 249 pairs, whatever face was measured and with a pair's two barriers related by its measured gap, and were 0.45 eV off for electrons and 0.53 for holes (root mean square), with the largest misses on wide gaps. Their differences between two substrates under one metal beat predicting none, though for electrons only narrowly without the gaps of over 5 eV, but those between two metals on one substrate didn't: they were 0.44 eV off against 0.38, though 70% of those measured at 0.2 eV or more had the right sign. The works were compared with those of 62 pairs, mostly from liquid drops on ceramics or glass and then raised by 28% (the median by which the solid metals' calculated surface energies exceed their liquids' measured surface tensions), and were 0.76 J/m² too high on average, most of all on nitrides, SiC and diamond, and their differences were worse than predicting none (1.04 against 0.54 J/m²). The dipole is unchecked. Where two metals' barriers were calculated to differ by 0.65 eV or more, the measured difference was typically a third of that, so a ranking of metals is the calculation's, and may not hold in real contacts. The 25 electron barriers that were calculated at 0.6 eV or less, with 1.5 eV or more for holes, were 0.5 eV too low on average. About a fifth of the library was added after this comparison: most of its magnets, ordered alloys and semimetals, every crystal of over 24 atoms, and those with Pr, Nd or a noble gas. Eleven electron barriers with those metals, seven of them Cr's, were then 0.77 eV off, or 0.43 without Cr on BN, which was 2.2 eV too low. Three more were stopped unfinished.", "properties": {"electron barrier": {"bar": "missed, with an error in a change of substrate of 0.63 eV, against a bar of 0.40 and 1.31 for predicting no change", "least_change_taken_as_resolved": "0.65 eV"}, "hole barrier": {"bar": "missed, with an error in a change of substrate of 0.80 eV, against a bar of 0.40 and 1.71 for predicting no change", "least_change_taken_as_resolved": "0.8 eV"}}, "failed": {"a barrier's change between two metals on one substrate": "an error of 0.44 eV, against a bar of 0.40 and 0.38 for predicting no change", "work of separation": "an error in a change of 1.04 J/m², against a bar of 0.45 and 0.54 for predicting no change"}}, "known_limit": "Against measurements of liquid metals on crystals with a gap, this method's works of separation did worse than predicting no change. They are those of ideal, clean faces, and can be many times the measured ones, above all on diamond, SiC and nitrides. Our DFT code often warns that a k-mesh, which is shifted off Γ, lacks the crystal's symmetry. For 107 bulk crystals with that warning, the HSE06 gaps were within 0.1 eV of VASP's. Its effect on the slabs is untested.", "warnings": ["Nothing tests how far the two crystals would react in time, or whether this interface could be grown. Other faces, endings or oxygen contents can give very different values."], "caution": "Some of these results are doubtful; see the notes after them.", "substrate": {"formula": "Ag2SeO4", "space_group": "Fddd", "lattice_lengths_A": [5.957, 10.39, 12.924], "face": "(001)", "cells_in_the_ending": 1, "outer_planes_before_relaxing": "O₂, Ag₂Se at 1.0 Å, O₂ at 1.9 Å", "on_the_relaxed_bare_face": "each element's outermost atom lies at a depth of 0.0 Å for O, 0.9 Å for Se and 1.0 Å for Ag", "hse06_gap_eV": 2.03, "r2scan_rvv10_gap_without_spin_orbit_coupling_eV": 0.72, "spin_orbit_coupling_included": true, "bare_ionisation_energy_eV": 7.26, "bare_electron_affinity_eV": 5.22}, "film": {"formula": "YNi2", "space_group": "Fd-3m", "lattice_lengths_A": [7.101, 7.101, 7.101], "face": "(111)", "cells_in_the_ending": 1, "outer_planes_before_relaxing": "Ni, Y at 0.5 Å, Ni₃ at 2.0 Å", "on_the_relaxed_bare_face": "each element's outermost atom lies at a depth of 0.0 Å for Y and 0.5 Å for Ni", "note": "The lattice lengths are the unstrained crystal's, and the bare levels the strained film's.", "bare_work_function_eV": 3.53}, "fit": "4 cells of YNi₂(111) on 3 of Ag₂SeO₄(001), with [1-10] along [310], in 92.8 Å² and 219 atoms; the film is strained by +3.5% and +2.8% in the plane and −2.1% along its normal", "values": {"electron_barrier_eV": -0.13, "hole_barrier_eV": 2.16, "work_of_separation_J_per_m2": 4.62, "shortest_distance_across_A": 1.92, "interface_dipole_eV": -1.57}, "standard_errors": {"work_of_separation_J_per_m2": 0.08, "electron_barrier_eV": 0.28, "hole_barrier_eV": 0.28, "interface_dipole_eV": 0.48, "shortest_distance_across_A": 0.01}, "definitions": {"electron_barrier_eV": "The substrate's conduction edge less the Fermi level.", "hole_barrier_eV": "The Fermi level less the substrate's valence edge.", "work_of_separation_J_per_m2": "The energy to part the interface into two relaxed slabs, with the film still strained.", "shortest_distance_across_A": "The shortest distance between an atom of the substrate and one of the film.", "interface_dipole_eV": "How far joining raises the film's levels against the substrate's, from where a common vacuum level puts them.", "standard_errors": "Rough allowances for tied endings, a field in a slab, charge in r²SCAN's bands or a semimetal's gap on the k-mesh. They aren't statistical, and leave out the method's own error."}, "search": ["the learned potential PET-MAD, with D3's dispersion, relaxed 30 placings of 3 pairs of endings, and has a work of separation of 4.08 J/m² for this one", "Ag₂SeO₄ ends, before relaxing and in one cell of its face, in O₂, Ag₂Se at 1.0 Å, O₂ at 1.9 Å", "YNi₂ ends, before relaxing and in one cell of its face, in Ni, Y at 0.5 Å, Ni₃ at 2.0 Å"], "other_endings": ["in the same DFT with YNi₂ ending in Y, Ni at 0.5 Å, Y at 1.0 Å, Ni₃ at 2.6 Å, which ranks 0.04 J/m² behind: electron barrier 0.28 eV, hole barrier 1.76 eV, dipole −2.43 eV and work of separation 4.47 J/m², with a bare work function of 3.07 eV for YNi₂ and Ni–O nearest across (its joined cell's furthest atom, of Ag, moved 4.50 Å; less sure, for charge in r²SCAN's own bands, a rearranged joined cell, a rearranged bare slab and the start of a reaction or of mixing)", "another pair of endings ties with the first, in this ranking or in the potential's alone, so its values could have come first"], "bonding": "shortest distance across 1.92 Å (Ni–O, the film's atom first); contacts within 1.17 times their covalent radii and 0.7 Å of both atoms' shortest: Ni–O 7.5 per nm² at 1.92–2.03 Å, Y–O 19.4 per nm² at 2.18–2.64 Å, Ni–Ag 7.5 per nm² at 2.49–2.74 Å, Y–Se 1.1 per nm² at 2.92 Å", "structure": {"cell_A": [[-8.936, -5.195, 0.0], [8.936, -5.195, 0.0], [0.0, 0.0, 48.0]], "symbols": "O O Ag Ag Se O O O O Ag Ag Se O O O O Ag Ag Se O O O O Ag Ag Se O O O O Ag Ag Se O O O O Ag Ag Se O O O O Ag Ag Se O O O O Ag Ag Se O O O O Ag Ag Se O O O O Ag Ag Se O O O O Ag Ag Se O O O O Ag Ag Se O O O O Ag Ag Se O O O O Ag Ag Se O O O O Ag Ag Se O O O O Ag Ag Se O O O O Ag Ag Se O O O O Ag Ag Se O O O O Ag Ag Se O O O O Ag Ag Se O O O O Ag Ag Se O O Y Ni Ni Ni Y Ni Y Ni Ni Ni Y Ni Y Ni Ni Ni Y Ni Y Ni Ni Ni Y Ni Y Ni Ni Ni Y Ni Y Ni Ni Ni Y Ni Y Ni Ni Ni Y Ni Y Ni Ni Ni Y Ni Y Ni Ni Ni Y Ni Y Ni Ni Ni Y Ni Y Ni Ni Ni Y Ni Y Ni Ni Ni Y Ni", "substrate_atoms": 147, "positions_from_the_learned_potential_A": [[-0.94, -1.01, 6.97], [-2.04, -4.16, 6.98], [-2.9, -1.85, 7.96], [-0.07, -3.32, 7.97], [-2.98, -5.19, 7.87], [2.0, -4.21, 8.82], [3.96, -6.17, 8.81], [-0.55, -3.58, 10.3], [-2.44, -1.61, 10.3], [4.42, -5.93, 11.16], [1.54, -4.46, 11.16], [-1.49, -2.6, 11.24], [-0.55, -1.6, 12.18], [-2.43, -3.59, 12.18], [5.02, -6.19, 13.5], [0.94, -4.2, 13.5], [-0.0, -1.89, 14.46], [-2.98, -3.3, 14.46], [-0.0, -5.2, 14.46], [-0.94, -4.2, 15.41], [6.89, -6.19, 15.41], [-3.53, -3.59, 16.73], [0.55, -1.6, 16.73], [7.45, -5.9, 17.69], [-1.49, -4.49, 17.69], [-4.47, -2.6, 17.69], [5.4, -6.8, 18.64], [0.55, -3.59, 18.64], [-0.94, -0.99, 19.96], [-2.04, -4.2, 19.96], [-2.98, -1.89, 20.92], [0.0, -3.3, 20.92], [-2.98, -5.2, 20.92], [2.04, -4.2, 21.87], [3.91, -6.19, 21.87], [-0.55, -3.59, 23.19], [-2.43, -1.6, 23.19], [4.63, -5.85, 24.18], [1.5, -4.22, 24.26], [-1.49, -2.59, 24.16], [-0.53, -1.64, 25.12], [-2.49, -3.54, 25.1], [5.48, -6.27, 27.25], [1.19, -3.56, 27.95], [1.75, -8.95, 27.42], [-3.56, -3.51, 27.39], [-0.03, -4.74, 27.67], [-1.36, -3.24, 28.0], [-1.76, -1.29, 29.67], [-3.92, -6.21, 6.97], [3.92, -4.16, 6.98], [3.05, -1.85, 7.96], [-3.05, -8.52, 7.97], [2.98, -5.19, 7.87], [-0.98, -9.4, 8.82], [0.98, -0.97, 8.81], [5.41, -3.58, 10.3], [-5.42, -6.8, 10.3], [-7.5, -5.93, 11.16], [7.49, -4.46, 11.16], [-4.47, -7.79, 11.24], [-3.53, -6.8, 12.18], [3.53, -3.59, 12.18], [-6.89, -6.19, 13.5], [6.89, -4.2, 13.5], [-2.98, -7.09, 14.46], [2.98, -3.3, 14.46], [5.96, -5.2, 14.46], [5.02, -4.2, 15.41], [-5.02, -6.19, 15.41], [2.43, -3.59, 16.73], [-2.43, -6.8, 16.73], [-4.47, -5.9, 17.69], [4.47, -4.49, 17.69], [1.49, -2.6, 17.69], [2.43, -1.6, 18.64], [-2.43, -8.79, 18.64], [-3.91, -6.19, 19.96], [3.91, -4.2, 19.96], [2.98, -1.89, 20.92], [-2.98, -8.5, 20.92], [2.98, -5.2, 20.92], [-0.94, -9.4, 21.87], [0.94, -0.99, 21.87], [5.4, -3.59, 23.19], [-5.4, -6.8, 23.19], [-7.45, -6.06, 24.13], [-1.13, -9.61, 24.05], [4.48, -2.61, 24.12], [-3.52, -6.75, 25.04], [3.55, -3.57, 25.09], [-7.41, -5.99, 27.07], [6.32, -4.2, 25.76], [-1.81, -7.12, 26.52], [3.01, -3.33, 29.57], [6.65, -5.03, 27.16], [5.78, -4.1, 28.39], [-1.62, -7.04, 28.69], [2.04, -6.21, 6.97], [0.94, -9.36, 6.98], [0.07, -7.04, 7.96], [2.9, -8.52, 7.97], [-0.0, -10.38, 7.87], [-3.96, -4.21, 8.82], [-2.0, -6.17, 8.81], [2.43, -8.78, 10.3], [0.54, -6.8, 10.3], [-1.54, -5.93, 11.16], [-4.42, -4.46, 11.16], [1.49, -7.79, 11.24], [2.43, -6.8, 12.18], [0.55, -8.79, 12.18], [-0.94, -6.19, 13.5], [-5.02, -4.2, 13.5], [2.98, -7.09, 14.46], [0.0, -8.5, 14.46], [-5.96, -5.2, 14.46], [-6.89, -4.2, 15.41], [0.94, -6.19, 15.41], [-0.55, -8.79, 16.73], [3.53, -6.8, 16.73], [1.49, -5.9, 17.69], [-7.45, -4.49, 17.69], [-1.49, -7.79, 17.69], [-0.55, -6.8, 18.64], [-5.4, -3.59, 18.64], [2.04, -6.19, 19.96], [0.94, -9.4, 19.96], [-0.0, -7.09, 20.92], [2.98, -8.5, 20.92], [0.0, 0.0, 20.92], [-3.91, -4.2, 21.87], [-2.04, -6.19, 21.87], [2.43, -8.79, 23.19], [0.55, -6.8, 23.19], [-1.42, -5.82, 24.1], [-4.43, -4.4, 24.08], [1.58, -7.7, 24.14], [2.62, -6.71, 24.98], [0.7, -8.56, 25.27], [0.08, -5.03, 26.01], [-5.26, -4.81, 26.26], [-5.43, -3.28, 29.53], [3.19, -6.67, 27.21], [-5.77, -6.35, 26.7], [-5.19, -6.4, 28.37], [1.31, -6.24, 28.42], [-0.7, -0.66, 41.03], [1.51, -7.15, 39.56], [-7.42, -4.54, 39.56], [-0.72, -8.45, 39.56], [-0.72, -0.65, 38.01], [0.77, -8.44, 37.59], [-6.67, -5.85, 37.12], [0.03, -9.75, 35.59], [0.04, -1.95, 35.59], [2.26, -8.44, 35.59], [-6.78, -6.01, 34.03], [-0.68, -0.69, 33.58], [0.82, -8.46, 32.98], [-1.43, -1.66, 31.48], [7.5, -4.45, 31.69], [-8.09, -5.68, 31.54], [0.24, -7.74, 29.56], [-2.19, -3.3, 29.74], [-5.17, -3.25, 41.03], [5.98, -4.55, 39.56], [-2.95, -1.95, 39.56], [3.75, -5.85, 39.56], [-5.18, -3.25, 38.01], [5.24, -5.85, 37.59], [-2.2, -3.25, 37.12], [4.5, -7.15, 35.59], [-4.43, -4.55, 35.59], [6.73, -5.85, 35.59], [-2.0, -3.26, 33.95], [-5.14, -3.25, 33.68], [5.27, -5.92, 33.04], [-5.91, -4.52, 31.75], [3.05, -7.15, 31.76], [-3.68, -3.29, 31.62], [5.14, -5.87, 29.64], [-6.42, -5.76, 29.81], [3.77, -3.25, 41.03], [-2.95, -4.55, 39.56], [-2.95, -7.14, 39.56], [-5.19, -5.85, 39.56], [3.75, -3.25, 38.01], [-3.69, -5.85, 37.59], [-2.2, -8.44, 37.12], [-4.44, -7.15, 35.59], [4.5, -4.55, 35.59], [-2.2, -5.85, 35.59], [-2.21, -8.45, 34.05], [3.73, -3.25, 33.65], [-3.74, -5.81, 33.0], [3.16, -4.68, 31.73], [3.15, -1.87, 31.69], [5.19, -3.32, 31.7], [-3.29, -5.89, 29.53], [2.3, -5.88, 29.9], [-0.7, -5.85, 41.03], [1.51, -1.95, 39.56], [1.52, -4.54, 39.56], [-0.72, -3.25, 39.56], [-0.72, -5.85, 38.01], [0.77, -3.25, 37.59], [2.27, -5.85, 37.12], [0.03, -4.55, 35.59], [0.04, -7.15, 35.59], [2.26, -3.25, 35.59], [2.19, -5.72, 34.07], [-0.74, -5.85, 33.63], [0.81, -3.25, 32.01], [-1.54, -7.15, 31.72], [-1.57, -4.69, 31.61], [0.75, -5.98, 31.74], [0.09, -1.7, 28.56], [-2.36, -8.4, 29.88]], "relaxed_positions_A": [[-0.94, -1.01, 6.97], [-2.04, -4.16, 6.98], [-2.9, -1.85, 7.96], [-0.07, -3.32, 7.97], [-2.98, -5.19, 7.87], [2.0, -4.21, 8.82], [3.96, -6.17, 8.81], [-0.55, -3.58, 10.3], [-2.44, -1.61, 10.3], [4.42, -5.93, 11.16], [1.54, -4.46, 11.16], [-1.49, -2.6, 11.24], [-0.55, -1.6, 12.18], [-2.43, -3.59, 12.18], [5.02, -6.19, 13.5], [0.94, -4.2, 13.5], [0.0, -1.89, 14.46], [-2.98, -3.3, 14.46], [0.0, -5.2, 14.46], [-0.94, -4.2, 15.41], [6.89, -6.19, 15.41], [-3.53, -3.59, 16.73], [0.55, -1.6, 16.73], [7.45, -5.9, 17.69], [-1.49, -4.49, 17.69], [-4.47, -2.6, 17.69], [5.4, -6.8, 18.64], [0.55, -3.59, 18.64], [-0.94, -0.99, 19.96], [-2.04, -4.2, 19.96], [-2.98, -1.89, 20.92], [0.0, -3.3, 20.92], [-2.98, -5.2, 20.92], [2.04, -4.2, 21.87], [3.91, -6.19, 21.87], [-0.55, -3.59, 23.19], [-2.43, -1.6, 23.19], [4.62, -5.87, 24.26], [1.57, -4.34, 24.15], [-1.49, -2.59, 24.14], [-0.56, -1.7, 25.23], [-2.32, -3.59, 25.21], [6.21, -6.53, 27.28], [0.1, -4.36, 28.71], [2.01, -9.39, 27.38], [-4.28, -3.95, 26.83], [0.06, -5.51, 27.43], [-2.43, -4.35, 28.11], [-1.27, -2.01, 29.5], [-3.92, -6.21, 6.97], [3.92, -4.16, 6.98], [3.05, -1.85, 7.96], [-3.05, -8.52, 7.97], [2.98, -5.19, 7.87], [-0.98, -9.4, 8.82], [0.98, -0.97, 8.81], [5.41, -3.58, 10.3], [-5.42, -6.8, 10.3], [-7.5, -5.93, 11.16], [7.49, -4.46, 11.16], [-4.47, -7.79, 11.24], [-3.53, -6.8, 12.18], [3.53, -3.59, 12.18], [-6.89, -6.19, 13.5], [6.89, -4.2, 13.5], [-2.98, -7.09, 14.46], [2.98, -3.3, 14.46], [5.96, -5.2, 14.46], [5.02, -4.2, 15.41], [-5.02, -6.19, 15.41], [2.43, -3.59, 16.73], [-2.43, -6.8, 16.73], [-4.47, -5.9, 17.69], [4.47, -4.49, 17.69], [1.49, -2.6, 17.69], [2.43, -1.6, 18.64], [-2.43, -8.79, 18.64], [-3.91, -6.19, 19.96], [3.91, -4.2, 19.96], [2.98, -1.89, 20.92], [-2.98, -8.5, 20.92], [2.98, -5.2, 20.92], [-0.94, -9.4, 21.87], [0.94, -0.99, 21.87], [5.4, -3.59, 23.19], [-5.4, -6.8, 23.19], [-7.56, -5.85, 24.06], [-1.21, -9.01, 24.06], [4.48, -2.57, 24.12], [-3.51, -6.67, 24.99], [3.57, -3.5, 25.12], [-7.61, -6.98, 28.39], [6.16, -4.57, 25.59], [-1.92, -7.37, 26.42], [3.74, -3.61, 29.37], [6.93, -4.97, 27.0], [5.93, -4.29, 28.27], [-1.44, -7.3, 28.62], [2.04, -6.21, 6.97], [0.94, -9.36, 6.98], [0.07, -7.04, 7.96], [2.9, -8.52, 7.97], [-0.0, -10.38, 7.87], [-3.96, -4.21, 8.82], [-2.0, -6.17, 8.81], [2.43, -8.78, 10.3], [0.54, -6.8, 10.3], [-1.54, -5.93, 11.16], [-4.42, -4.46, 11.16], [1.49, -7.79, 11.24], [2.43, -6.8, 12.18], [0.55, -8.79, 12.18], [-0.94, -6.19, 13.5], [-5.02, -4.2, 13.5], [2.98, -7.09, 14.46], [0.0, -8.5, 14.46], [-5.96, -5.2, 14.46], [-6.89, -4.2, 15.41], [0.94, -6.19, 15.41], [-0.55, -8.79, 16.73], [3.53, -6.8, 16.73], [1.49, -5.9, 17.69], [-7.45, -4.49, 17.69], [-1.49, -7.79, 17.69], [-0.55, -6.8, 18.64], [-5.4, -3.59, 18.64], [2.04, -6.19, 19.96], [0.94, -9.4, 19.96], [0.0, -7.09, 20.92], [2.98, -8.5, 20.92], [0.0, 0.0, 20.92], [-3.91, -4.2, 21.87], [-2.04, -6.19, 21.87], [2.43, -8.79, 23.19], [0.55, -6.8, 23.19], [-1.38, -5.86, 24.11], [-4.52, -4.48, 24.15], [1.61, -7.69, 24.16], [2.58, -6.6, 24.97], [0.74, -8.52, 25.33], [0.55, -4.33, 26.29], [-6.62, -6.12, 26.11], [-5.32, -3.36, 29.44], [3.51, -6.77, 27.24], [-6.38, -7.41, 27.16], [-4.93, -6.87, 27.96], [1.34, -6.47, 28.12], [-0.82, -0.68, 40.95], [1.39, -7.17, 39.48], [-7.54, -4.56, 39.48], [-0.84, -8.47, 39.49], [-0.84, -0.67, 37.94], [0.65, -8.47, 37.51], [-6.79, -5.87, 37.05], [-0.09, -9.77, 35.51], [-0.09, -1.97, 35.52], [2.14, -8.46, 35.52], [-7.07, -6.36, 33.75], [-0.89, -0.63, 33.55], [0.79, -8.44, 33.05], [-1.51, -1.75, 31.49], [7.33, -4.53, 31.68], [-8.37, -5.55, 31.54], [0.45, -8.01, 29.62], [-2.43, -3.54, 29.89], [-5.29, -3.27, 40.95], [5.86, -4.57, 39.48], [-3.07, -1.97, 39.48], [3.63, -5.87, 39.49], [-5.31, -3.27, 37.94], [5.12, -5.87, 37.51], [-2.32, -3.27, 37.05], [4.38, -7.17, 35.51], [-4.55, -4.57, 35.52], [6.61, -5.87, 35.52], [-1.78, -3.3, 33.75], [-5.31, -3.29, 33.63], [5.09, -5.98, 33.03], [-6.07, -4.51, 31.61], [2.94, -7.15, 31.63], [-3.87, -3.27, 31.67], [5.57, -6.13, 29.58], [-6.92, -5.62, 29.73], [3.64, -3.27, 40.95], [-3.08, -4.57, 39.48], [-3.07, -7.16, 39.48], [-5.31, -5.87, 39.49], [3.63, -3.27, 37.94], [-3.82, -5.87, 37.51], [-2.32, -8.46, 37.05], [-4.56, -7.17, 35.51], [4.38, -4.57, 35.52], [-2.33, -5.87, 35.52], [-2.34, -8.46, 34.01], [3.71, -3.26, 33.52], [-3.87, -5.78, 32.88], [3.07, -4.6, 31.55], [3.1, -1.94, 31.44], [5.16, -3.32, 31.61], [-3.25, -6.07, 29.16], [2.42, -5.9, 29.72], [-0.82, -5.87, 40.95], [1.39, -1.98, 39.48], [1.39, -4.56, 39.48], [-0.84, -3.27, 39.49], [-0.84, -5.87, 37.94], [0.65, -3.27, 37.51], [2.15, -5.87, 37.05], [-0.09, -4.57, 35.51], [-0.09, -7.17, 35.52], [2.14, -3.27, 35.52], [1.88, -5.38, 33.83], [-0.87, -6.0, 33.56], [0.72, -3.05, 30.34], [-1.56, -7.24, 31.64], [-1.57, -4.86, 31.59], [0.64, -5.98, 31.56], [-1.02, -2.8, 27.36], [-2.27, -8.56, 29.81]], "largest_force_eV_per_A": 0.04}, "notes_on_the_results": {"warnings": ["The Fermi level has reached r²SCAN's own conduction band, whose carriers hold it back, so the barriers are less sure. The edges are read just behind the relaxed atoms.", "A negative barrier's size isn't reliable, since the edges were corrected after the charge had settled, and the k-mesh misses the band's extremum. It means that there is little or no barrier, and that the other is about the gap.", "The joined cell has rearranged, moving an atom of Ag in Ag₂SeO₄ by 3.9 Å and an atom of Y in YNi₂ by 3.1 Å, and another search could end elsewhere.", "The crystals have begun to react or mix, and the values include that. These atoms have lost at least half of their shortest bonds to their own crystal, and are bonded to the other: 1 Ag of Ag₂SeO₄ (from O to Y), 3 O of Ag₂SeO₄ (from Se to Ni), 2 Ag of Ag₂SeO₄ (from O to Ni) and 1 Y of YNi₂ (from Ni to O).", "Alone, the slab of YNi₂ has rearranged, moving an atom of Y by 3.0 Å. Its bare levels are that slab's, and the work is measured against it."]}, "run_times": ["structure search with the learned potential PET-MAD and D3 (219 atoms): 916 s on 16 vCPUs (AMD EPYC).", "r²SCAN+rVV10 potentials and edges of a bulk crystal in our DFT code (14 atoms): 7 s on 16 vCPUs (AMD EPYC).", "HSE06 band edges of a bulk crystal in our DFT code (14 atoms): 20 s on 16 vCPUs (AMD EPYC).", "r²SCAN+rVV10 relaxation of a slab in our DFT code, 5 runs (72 to 219 atoms): 72 to 2,369 s each on 16 vCPUs (AMD EPYC, Intel Xeon).", "r²SCAN+rVV10 single point of a slab in our DFT code, 2 runs (219 atoms): 696 to 743 s each on 60 vCPUs (AMD EPYC, Intel Xeon).", "r²SCAN+rVV10 single point of a slab in our DFT code, 3 runs (72 to 147 atoms): 118 to 237 s each on 16 vCPUs (AMD EPYC, Intel Xeon)."]}